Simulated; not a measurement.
{"property": "local vibrational modes of a defect", "host": "α-quartz SiO₂", "formula": "SiO2", "defect": "Al on a site of Si paired with S on a site of O", "symbol": "Al_Si–S_O", "charge": "+3", "space_group_of_the_host": "P3_221", "series": ["Local modes of S on a site of O paired with another defect, in α-quartz SiO₂", "Local modes of Al_Si–S_O in α-quartz SiO₂, by charge", "Local modes of Al_Si–S_O(+3) across hosts"], "method": "Every value is calculated by DFT, and not measured, in the plane-wave PAW program VASP 6.6.1, and is in the meta-GGA r²SCAN unless it's under another method's name. The cell has 72 sites, on the lattice of r²SCAN in our DFT code, with one mean-value k-point, a cutoff of 500 eV and the PAW files Al, O_GW_new, S_GW and Si. Its charge has a uniform background, and its forces no correction for that. Each run began with a rough one in PBEsol, from neutral atoms, whose mismatch in charge can set off a BRMIX warning there. The form and spin that it starts from were the lowest at this charge in HSE06, in a search of many sites, shapes and spins in our DFT code, on an earlier build, in which this charge is stable for some Fermi levels. That leaves out states whose carrier spreads into the host's bands. Such a search misses a lower form in about 4% of cases. r²SCAN relaxed that start, and moved the light atom (S#1) by ±0.02 Å along three axes. The other force constants began as the perfect supercell's in r²SCAN, with guessed springs for new bonds. Those that a local mode needs were then calculated, by further moves along it, until at least 95% of it lay along calculated moves. That analysis is by our own code. To compare methods, the screened hybrid HSE06 and the GGAs PBEsol and RPBE were each set to relax the defect in that cell, and to move it there along the highest of those modes, up to three (only the highest of a degenerate set), allowing for a small change in their shape. All keep that one lattice. Each method's own would change its values. There is no dispersion term, spin–orbit coupling, temperature or zero-point expansion of the lattice.", "lab_check": "For modes of heavier atoms, r²SCAN passed a check against 45 measured lines in semiconductors, with none in an oxide. It found no mode for one. Its harmonic values of the rest were 2.0% off on average and 9% at worst, and its changes between defects in one host were 8% off, with the right sign in 269 of the 270 that were over 3%. HSE06 was about 2% off, and PBEsol and RPBE 3 to 4% too low. Over both H and heavier atoms, 45 isotope shifts were 4.6% off. Most of the measured lines were read in abstracts, reviews and tables, and no mode in a gap of the host's bands was among them.", "known_error": "In 95 defects in oxides, nitrides and other crystals with wide gaps, a cell of about twice this size changed local modes by 0.5% on average and 2.6% at most, but for one that relaxed otherwise. A 2×2×2 k-mesh changed those of about 120 defects by 0.2% on average and 3% at most. Harder PAW files at 950 eV changed 115 defects' modes by 0.5% on average and 7% at most. Moving every atom changed three defects' by at most 0.2%. A mode near a band's edge can count as local in one cell and not in another, and one can be missed if it's weakly localised, above all in a gap, or if it lies mostly on a displaced neighbour. Under 1,000 cm⁻¹ HSE06's values, which come from its forces, are now and then rough. ", "definitions": "A local mode here lies outside the perfect crystal's phonon bands (over 1% above their top, or in a gap and 2.5% clear of them), and has at least 30% of its kinetic energy on the light atoms and their neighbours. The defect's other atoms may have modes of their own, which are given apart, and only where they were calculated and lie over 2% above the bands. The point group is that of the atoms within about 3 Å of the defect, to 0.05 Å. Modes that it makes degenerate are given as one, at their mean, since the cell's shape and its k-points can split them, and can lower the point group too. Wavenumbers are harmonic unless they're called anharmonic, and are for each element's commonest isotope. Whether a mode shows in infrared absorption or Raman scattering isn't calculated. A light atom's force constants and own wavenumbers are with every other atom held, along its three principal axes, and aren't lines of a spectrum. Its quartiles are those of the wavenumbers among which its kinetic energy along that axis is shared once all atoms move. Inside the host's bands these are rough, since they rest mostly on the perfect crystal's force constants, and are no sharp lines. A small v is a vacancy.", "notes": ["In the search this charge was not stable in r²SCAN, so it may not occur in equilibrium.", "In the search r²SCAN preferred a somewhat different structure, so in r²SCAN this one may be metastable."], "structure_in_r²SCAN": {"shape": "One Al lies between the sites, with 4 O at 1.66 to 1.92 Å. One S lies between the sites, with 2 O at 1.57 to 1.77 Å. A 2-fold site of O is empty, 3.51 Å from the Al and 1.17 Å from the S. A 4-fold site of Si is empty, 2.00 Å from the Al and 1.24 Å from the S. The two empty sites are 1.62 Å apart. Those two atoms are 3.11 Å apart.", "point_group": "C1", "atoms_Å": {"S#1": "0.000 0.000 0.000", "O#2": "-0.151 -0.160 1.556", "O#3": "0.363 1.730 -0.037", "Al#4": "1.399 2.387 1.417"}, "largest_force_left_eV/Å": 0.005}, "electrons_in_r²SCAN": {"net_spin_μB": 0, "least_gap_within_one_spin_at_the_k_point_eV": 3.31, "energies_of_other_net_spins_above_it_unrelaxed_eV": {"2 μB": 2.64}}, "top_of_the_host's_phonon_bands_in_r²SCAN": "1226 cm⁻¹, from the force constants of a perfect cell of 144 sites. Those lack the long-range field of the longest longitudinal optical waves, which may lie higher, or in a gap. Without that field a gap among the optical bands can also close, and a mode in it then isn't listed.", "local_modes": [{"r²SCAN_wavenumber_cm⁻¹": 920, "degeneracy": 1, "lies": "in the gap between the host's phonon bands, from 861 to 1062 cm⁻¹", "motion": "It mainly stretches O#2–S#1.", "shares_of_its_kinetic_energy": {"O#2": 0.63, "S#1": 0.26}, "moves_for_a_longest_of_1": {"S#1": "0.04 -0.01 -0.46", "O#2": "-0.25 -0.07 0.97", "O#3": "0.02 0.14 0.03"}, "changes_of_bonds_with_those_moves": {"S#1–O#2": 1.44, "S#1–O#3": 0.13}, "direction_of_S#1's_move": "5° from the c axis", "isotopes_in_r²SCAN": [{"change": "³⁴S in place of ³²S at S#1", "wavenumber_cm⁻¹": 913, "shift_cm⁻¹": -7.1}, {"change": "¹⁸O in place of ¹⁶O at O#2", "wavenumber_cm⁻¹": 887, "shift_cm⁻¹": -32.6}], "by_method_cm⁻¹": {"r²SCAN": 920, "HSE06": 951, "PBEsol": 903, "RPBE": 879}, "methods'_range_as_%_of_their_mean": 7.9}], "light_atoms_in_r²SCAN": [{"atom": "S#1", "neighbours_Å": {"O#2": 1.571, "O#3": 1.768}, "angle_between_them_°": 98, "principal_axes": [{"axis": "-0.07 0.02 1.00", "force_constant_eV/Å²": 38.2, "own_wavenumber_cm⁻¹": 570, "quartiles_cm⁻¹": [190, 370, 920]}, {"axis": "0.08 1.00 -0.01", "force_constant_eV/Å²": 16.3, "own_wavenumber_cm⁻¹": 372, "quartiles_cm⁻¹": [130, 360, 480]}, {"axis": "0.99 -0.08 0.07", "force_constant_eV/Å²": 9.32, "own_wavenumber_cm⁻¹": 282, "quartiles_cm⁻¹": [220, 270, 310]}]}], "bonds_by_method_Å": {"S#1–O#2": {"r²SCAN": 1.571, "HSE06": 1.567, "PBEsol": 1.575, "RPBE": 1.587}}, "host_crystal": {"primitive_cell_Å": ["4.9192 0.0000 0.0000", "-2.4596 4.2602 0.0000", "0.0000 0.0000 5.4160"], "supercell_matrices": {"72 sites": [[-1, -2, -1], [1, 2, -1], [2, 0, -1]]}}, "run_times": ["r²SCAN relaxation, force constants and local modes, in VASP, in the small cell (72 atoms): 2,253 s on 16 vCPUs (Intel Xeon).", "HSE06 relaxation and displacements, in VASP, in the small cell (72 atoms): 3,869 s on 16 vCPUs (Intel Xeon).", "PBEsol relaxation and displacements, in VASP, in the small cell (72 atoms): 462 s on 16 vCPUs (AMD EPYC).", "RPBE relaxation and displacements, in VASP, in the small cell (72 atoms): 351 s on 16 vCPUs (AMD EPYC).", "r²SCAN single point at another spin, in VASP, in the small cell (72 atoms): 70 s on 16 vCPUs (AMD EPYC)."]}